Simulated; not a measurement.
{"reaction": "HfCpCl3 + SiH3OSiOSiH3 → Hf(SiCl(OSiH3)2)CpCl2", "site": "SiH3OSiOSiH3 stands for a twofold Si, which is a silylene. The surface is silica.", "what": "Insertion. It breaks Hf–Cl, and makes Hf–Si and Si–Cl.", "abbreviations": {"Cp": "cyclopentadienyl, C5H5"}, "about": "In area-selective deposition, unwanted growth often starts at a few sites or flaws of the surface that should stay bare. This is one first reaction at such a site, of a precursor, a fragment of one, an inhibitor, a co-reactant or a by-product. The second reactant is a small molecule that stands for one site of a surface, and its other groups only cap the bonds that would go on into the solid. It's free in the gas, so it lacks the solid's stiffness, crowding and neighbouring sites, and a cap that bends round and binds can set a value or a trend. Each molecule is taken as a monomer, though some dimerise, as many of Al's do. The entropies and rates are those of two free molecules, so they don't give a chance of sticking to a surface. The reaction was listed by rule, so the same pair may react faster in another way, and its molecules may never have been made. A complex may be held by a cap, and needn't be the lowest. Formulas show which atoms were joined at the start, and no multiple bonds.", "method": {"program": "PySCF 2.15.1, in Gaussian basis sets with density fitting. Elements beyond Kr have scalar-relativistic core potentials, and lighter ones no relativity.", "search": "The learned potential OrbMol-v2 searched each molecule's shapes, conformers and spins. It sought the path from random guesses with the bonds half made, and by drawing the free molecules together, and followed each saddle down on both sides. Isomers of one complex are taken to interconvert freely.", "structures": "The lowest few forms of each molecule and the lowest path's saddles were relaxed in ωB97X-D3(BJ), in def2-TZVP with def2-SVP on C and H. So were that path's intermediates, and the reactants' complex and the deepest one where the potential binds them by over 34 kJ/mol, in one whole spin. That functional also gave the harmonic vibrations (by finite differences), the dipoles, the Mayer bond orders and the Hirshfeld charges, whose free atoms are spherical, spin-restricted Hartree–Fock ones.", "energies": "Single points on those structures in def2-TZVPD, with no counterpoise correction. ωB97M-V is the main method, and each molecule has the spin that is lowest in it. Open shells are unrestricted, and so is a singlet saddle, pair's complex or molecule with a partly filled d shell, where ωB97X-D3(BJ) finds that lower. Those states were tested for stability only in that functional, from which the others start. The d⁰ molecules of Cr, Ru and Os were tested too, unless a doubt says otherwise, but are taken as open shells only where all four functionals prefer that by 8 kJ/mol or more, since exact exchange favours it. Other singlet molecules are restricted and untested. r²SCAN has no exact exchange, and usually puts barriers too low. Spin–orbit coupling is left out, but for the levels of free O, OH and halogen atoms, which are from separate first-order PBE0 runs in our DFT code.", "thermal_terms": "Ideal gases at 1 bar, of rigid rotors with unscaled harmonic vibrations, each in one conformer. The entropy of modes under about 100 cm⁻¹ is damped by Grimme's formula. All the methods share these terms.", "rates": "Transition-state theory from the free reactants over each saddle, with Eckart's tunnelling. That is in series with their meeting, as hard spheres 5 Å across, and with the products' parting, by detailed balance with such a meeting (or for a single product, with its falling apart at kT/h). They're forward rates, in the limit of high pressure, with any complex in a steady state. An error of 10 kJ/mol changes one eightfold at 300 °C. The shared entropies' error can be tenfold too, and isn't in the spread."}, "known_errors": ["Against measurements on small molecules, ωB97M-V missed three of our five marks. Its reaction enthalpies are off by 7 kJ/mol on average (8%) in 27 cases with no transition metal, which passed, and by 20 (24%) in 14 with one, which missed. Its 16 rates of abstraction are off threefold on average, which passed. Its 12 other rates are off twentyfold, and their changes between like cases by 106%, which missed. The worst are its only two of transition metals: Ti(NMe2)4 with NH3 is ten million times too slow, for no known reason, and Fe(CO)4 with H2, which changes spin, 20,000 times too fast. Its 20 activation energies are off by 7 kJ/mol (42%), which missed. In that order CCSD(T), which lacks that Ti case, is off by 6%, 16%, elevenfold, eightfold and 21%. Four more cases have no calculated rate. Nearly all the rates are of silanes and germanes, and none is of Mo, W, Ru, Rh or Ir, nor of an exchange between centres, a silylation, an addition to an oxo or a transfer of O.", "In 47 random cases with a rate, most of them small, a separate search from other random starts gave one over ten times higher in 1 (2%), by 300,000 times, and over ten times lower in 2.", "DFT refines only the potential's lowest saddle for a stage, unless that fails. ", "No site's model was checked against a measurement on a surface. So a small difference between two sites may be chance."], "molecules": {"HfCpCl3": {"spin": "singlet", "reacting_bonds": ["Hf–Cl 2.35 Å, order 1.10"], "charges_e": ["Hf +0.56"], "dipole_D": 4.32, "symmetry_number": 1}, "SiH3OSiOSiH3": {"spin": "singlet", "dipole_D": 1.32, "symmetry_number": 2}, "Hf(SiCl(OSiH3)2)CpCl2": {"spin": "singlet", "reacting_bonds": ["Hf–Si 2.68 Å, order 0.87", "Si–Cl 2.11 Å, order 1.03"], "charges_e": ["Hf +0.50", "Si +0.31"], "dipole_D": 4.0, "symmetry_number": 1}}, "the_parted_bond_in_the_product": "Hf–Cl 3.89 Å, order 0.04", "reaction_enthalpy_at_298_K_kJ_mol": {"ωB97M-V": -57.2, "PW6B95-D3(BJ)": -64.8, "PBE0-D3(BJ)": -80.0, "r²SCAN-D4": -74.8, "range": "22.8 kJ/mol, 33% of their mean size", "signs": "agree"}, "of_which_zero_point_kJ_mol": 5.4, "reaction_entropy_at_298_K_J_mol_K": -182.1, "ωB97M-V_reaction_free_energy_at_1_bar_kJ_mol": {"100 °C": 12.3, "200 °C": 32.8, "300 °C": 53.4, "400 °C": 74.1}, "paths": [{"whole_spin": "singlet", "tries": 740, "path": "The lowest found. A lower one may exist.", "stages": [{"saddle_between": "the reactants' complex and an intermediate with both the old and the new bonds, by descents on the potential, whose saddle is like this one", "imaginary_mode_cm-1": "72i", "enthalpy_over_the_free_reactants_at_298_K_kJ_mol": {"ωB97M-V": -41.3, "PW6B95-D3(BJ)": -48.7, "PBE0-D3(BJ)": -36.9, "r²SCAN-D4": -31.5, "range": "17.2 kJ/mol, 43% of their mean size", "signs": "agree"}, "of_which_zero_point_kJ_mol": 6.5, "entropy_at_298_K_J_mol_K": -226.5, "parting": ["Hf–Cl 2.51 Å, order 0.71"], "forming": ["Hf–Si 3.34 Å, order 0.04", "Si–Cl 2.61 Å, order 0.39"], "other_bonds_between_the_two": ["Hf–O 2.26 Å, order 0.36"], "charge_on_the_first_reactants_atoms_e": 0.06, "structure_Å": "Hf 0.00 0.00 0.00; C -0.39 -0.51 -2.40; H 0.29 -1.21 -2.88; C -1.61 -0.82 -1.75; H -2.03 -1.82 -1.63; C -2.14 0.37 -1.22; H -3.06 0.46 -0.63; C -1.28 1.44 -1.58; H -1.41 2.49 -1.31; C -0.20 0.90 -2.32; H 0.65 1.45 -2.71; Cl -0.44 -2.24 0.70; Cl -1.25 1.54 1.54; Cl 2.29 0.03 -0.74; Si 1.91 -1.31 2.63; H 0.99 -2.11 3.47; H 2.52 -2.11 1.55; H 2.97 -0.71 3.49; O 1.09 0.01 1.97; Si 1.08 1.61 2.72; O 1.66 2.43 1.42; Si 2.12 3.46 0.23; H 3.50 3.16 -0.19; H 2.03 4.86 0.73; H 1.19 3.31 -0.92"}, {"saddle_between": "an intermediate with both the old and the new bonds and the product, by descents on the potential, whose saddle is like this one", "imaginary_mode_cm-1": "71i", "enthalpy_over_the_free_reactants_at_298_K_kJ_mol": {"ωB97M-V": -48.1, "PW6B95-D3(BJ)": -59.1, "PBE0-D3(BJ)": -70.3, "r²SCAN-D4": -65.8, "range": "22.2 kJ/mol, 36% of their mean size", "signs": "agree"}, "of_which_zero_point_kJ_mol": 5.5, "entropy_at_298_K_J_mol_K": -201.7, "parting": ["Hf–Cl 3.19 Å, order 0.20"], "forming": ["Hf–Si 2.65 Å, order 0.84", "Si–Cl 2.14 Å, order 0.96"], "charge_on_the_first_reactants_atoms_e": 0.02, "structure_Å": "Hf 0.00 0.00 0.00; C -0.31 -2.44 -0.35; H 0.34 -3.17 0.13; C -1.53 -1.93 0.18; H -1.94 -2.16 1.16; C -2.08 -1.04 -0.78; H -3.00 -0.47 -0.66; C -1.20 -1.00 -1.90; H -1.33 -0.39 -2.79; C -0.12 -1.87 -1.64; H 0.74 -2.03 -2.29; Cl 0.43 -1.19 2.93; Cl -1.20 1.59 1.26; Cl 1.26 1.27 -1.52; Si 3.20 1.34 2.50; H 2.05 2.05 1.87; H 4.47 1.94 2.03; H 3.10 1.46 3.98; O 3.16 -0.25 2.06; Si 1.94 -1.13 1.42; O 2.53 -2.64 1.25; Si 3.73 -3.46 2.05; H 3.56 -4.90 1.73; H 3.60 -3.25 3.52; H 5.06 -2.99 1.60"}], "lowest_complexes_found": [{"what": "an intermediate with both the old and the new bonds", "enthalpy_over_the_free_reactants_at_298_K_kJ_mol": {"ωB97M-V": -81.0, "PW6B95-D3(BJ)": -86.9, "PBE0-D3(BJ)": -72.5, "r²SCAN-D4": -68.7, "range": "18.2 kJ/mol, 24% of their mean size", "signs": "agree"}, "entropy_at_298_K_J_mol_K": -221.7, "parting": ["Hf–Cl 2.67 Å, order 0.45"], "forming": ["Hf–Si 2.98 Å, order 0.04", "Si–Cl 2.29 Å, order 0.75"], "other_bonds_between_the_two": ["Hf–O 2.28 Å, order 0.32", "Hf–O 2.25 Å, order 0.35"], "charge_on_the_first_reactants_atoms_e": 0.04}, {"what": "the reactants' complex", "enthalpy_over_the_free_reactants_at_298_K_kJ_mol": {"ωB97M-V": -57.5, "PW6B95-D3(BJ)": -63.8, "PBE0-D3(BJ)": -53.9, "r²SCAN-D4": -48.0, "range": "15.8 kJ/mol, 28% of their mean size", "signs": "agree"}, "entropy_at_298_K_J_mol_K": -214.4, "parting": ["Hf–Cl 2.55 Å, order 0.60"], "forming": ["Hf–Si 3.45 Å, order 0.04", "Si–Cl 2.46 Å, order 0.54"], "other_bonds_between_the_two": ["Hf–O 2.19 Å, order 0.42"], "charge_on_the_first_reactants_atoms_e": 0.07}]}], "rates": {"°C": [100, 200, 300, 400], "log10_rate_constant_cm3_per_molecule_and_s": {"ωB97M-V": [-12.5, -13.5, -14.1, -14.5], "PW6B95-D3(BJ)": [-11.4, -12.6, -13.4, -13.9], "PBE0-D3(BJ)": [-13.1, -13.9, -14.5, -14.8], "r²SCAN-D4": [-13.8, -14.5, -14.9, -15.2], "range": [2.4, 1.9, 1.5, 1.3]}, "ωB97M-V_log10_chance_per_collision": [-2.8, -3.9, -4.5, -5.0], "ωB97M-V_limited_at_300_°C_by": "a saddle", "ωB97M-V_tunnelling_factor_at_the_highest_saddle": [1.0, 1.0, 1.0, 1.0]}, "doubts": ["Some of these results are doubtful; see the notes after them."], "notes_on_the_results": {"doubts": ["The highest saddle is also held by another of the model's groups (Hf–O 2.26 Å, order 0.36). Unless that is a neighbouring group of the site itself, a surface may not offer it, so the saddle may lie too low.", "Its highest saddle lies below the free reactants in electronic energy, where transition-state theory overstates the rate. No barrier was sought on the way into the complex before it."]}, "run_times": ["search over shapes, conformers and spins, with the learned potential OrbMol-v2, 2 runs (11 to 14 atoms): 52 to 55 s each on 4 vCPUs (AMD EPYC).", "ωB97X-D3(BJ) relaxations and vibrations, and single points in four functionals, in PySCF, 2 runs (11 to 14 atoms): 578 to 1,043 s each on 8 vCPUs (AMD EPYC).", "search over shapes, conformers and spins, with the learned potential OrbMol-v2 (25 atoms): 180 s on 16 vCPUs (AMD EPYC).", "ωB97X-D3(BJ) relaxations and vibrations, and single points in four functionals, in PySCF (25 atoms): 3,187 s on 32 vCPUs (AMD EPYC).", "search for a reaction's path, with the learned potential OrbMol-v2, 2 runs (25 atoms): 2,357 to 2,836 s each on 16 vCPUs (AMD EPYC).", "ωB97X-D3(BJ) saddle search and vibrations, and single points in four functionals, in PySCF, 2 runs (25 atoms): 2,682 to 3,314 s each on 32 vCPUs (AMD EPYC).", "ωB97X-D3(BJ) relaxation of a complex, its vibrations, and single points in four functionals, in PySCF, 2 runs (25 atoms): 3,689 to 4,094 s each on 32 vCPUs (AMD EPYC, Intel Xeon)."]}